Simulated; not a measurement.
{"formula": "Y4InSn3", "space_group": "Pmm2", "property": "Bader charges", "method": {"name": "r²SCAN, with Bader's analysis of the density", "program": "our DFT code", "known_error": "In our tests on over 100 crystals, our DFT code's and VASP's mean charges of an element differed by 0.01 e in the median, and by about 0.3 e at most, in perchlorates, where our DFT code's match a calculation with all the electrons."}, "notes": ["Sites are numbered by element in the order of the structure's list, and are given only where an element's atoms differ by 0.05 e or more.", "A Bader charge is not an oxidation state: in a salt it's usually smaller, and in an alloy it also counts how the atoms share the space.", "Our own script averages the atoms' charges, and gives any maximum of the density on a bond between two like atoms of a non-metal or metalloid to those atoms.", "Electrons between the atoms, as in an electride, count as an atom's unless the density has a maximum there.", "The values leave out spin–orbit coupling."], "values": {"mean_charges_e": {"Y": 1.54, "In": -1.4, "Sn": -1.59}, "charges_of_unlike_sites_e": {"Sn1": -1.55, "Sn2": -1.67, "Sn3": -1.55}, "mean_basin_volumes_Å3": {"Y": 18.5, "In": 35.4, "Sn": 37.5}}, "structure": {"cell": {"a": 4.287, "b": 4.528, "c": 11.421}, "sites": [["Y", "1a", 0, 0, 0], ["Y", "1b", 0, 0.5, 0.4995], ["Y", "1c", 0.5, 0, 0.2712], ["Y", "1d", 0.5, 0.5, 0.7709], ["In", "1a", 0, 0, 0.724], ["Sn", "1b", 0, 0.5, 0.2283], ["Sn", "1c", 0.5, 0, 0.5479], ["Sn", "1d", 0.5, 0.5, 0.0436]], "relaxed_in": "r²SCAN", "starting_structure": "a guess, made by putting other elements into a structure that a learned potential had relaxed, and scaling its cell"}, "ground_state": {"method": "r²SCAN", "program": "our DFT code", "energy_above_hull_meV_per_atom": 19, "magnetic_order": "none"}, "run_times": {"this_property": ["Our DFT code, r²SCAN single point with Bader charges (8 atoms, 384 k-points): 38 s on 4 vCPUs (AMD EPYC)."]}}